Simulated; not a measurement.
{"formula": "Sc2Ir3Ga9", "space_group": "Cmcm", "property": "orbital make-up of the electronic states", "method": {"name": "r²SCAN, with Löwdin's projections of the states", "program": "our DFT code", "known_error": "In our tests on 61 crystals, our DFT code and VASP agreed within 0.05 eV on a centre and 1 point on a share nine times in ten, but another choice of orbitals often changes a share by 10 to 60% of itself, and typically moves a centre by 0.1 eV, or by 0.3 for an early metal's d and 0.7 for a metal's p."}, "notes": ["Our DFT code projects the states on free atoms' orbitals, made orthogonal by Löwdin's method, and our own script averages over energy, so counts and shares are approximate.", "A shell's centre is the mean energy of the middle 80% of its filled states, over all its element's atoms, and its marks are the means around their 10% and 90% points. Its count includes its share of the bonds, so a formally empty shell has one too.", "Energies are from the Fermi level, and states are counted down to −12 eV, or −17 for Sc 3d, Ga 4s and Ga 4p. A shell may have gaps between its marks, so its centre is a mean and needn't be a level. Weight in a distant band can pull a mark far out, and the centre too.", "Densities of states are of both spins, and are converged to about 5%, except beside narrow peaks and in dips. Those at the Fermi level are averaged over about 0.1 eV, so beside a steep edge they take in its tail.", "The rest of the states lies in shells that aren't named, such as most elements' outer s, or in no orbital, as between the atoms. Most metals' empty p shells aren't projected on, so their neighbours' counts and shares take in part of that weight.", "The d shell of Sc is wide enough to take in part of the neighbours' states, so its weight in the filled states and at the Fermi level can be too high.", "These states are calculated without spin–orbit coupling, which would split Ir 5d."], "values": {"filled_shells": {"Sc 3d": {"electrons_per_atom": 1.9, "centre_eV": -2.09, "lower_mark_eV": -6.4, "upper_mark_eV": -0.3}, "Ir 5d": {"electrons_per_atom": 8.1, "centre_eV": -3.15, "lower_mark_eV": -5.5, "upper_mark_eV": -1.3}, "Ga 4s": {"electrons_per_atom": 1.0, "centre_eV": -7.01, "lower_mark_eV": -10.6, "upper_mark_eV": -2.5}, "Ga 4p": {"electrons_per_atom": 2.2, "centre_eV": -4.1, "lower_mark_eV": -9.0, "upper_mark_eV": -0.9}}, "states_at_the_fermi_level_per_eV_per_atom": 0.27, "mean_states_per_eV_per_atom_in_ranges_from_the_fermi_level": {"−1.5 to 0 eV": 0.45, "−0.3 to 0 eV": 0.32, "0 to 0.3 eV": 0.23, "0 to 1.5 eV": 0.26}, "shares_at_the_fermi_level_percent": {"Ga 4p": 38, "Sc 3d": 29, "Ir 5d": 23, "Ga 4s": 6, "the rest": 5}, "states_at_the_fermi_level_per_eV_per_atom_of_its_element": {"Sc 3d": 0.54, "Ir 5d": 0.29, "Ga 4s": 0.025, "Ga 4p": 0.16}}, "structure": {"cell": {"a": 12.836, "b": 7.41, "c": 9.334}, "sites": [["Sc", "8g", 0.1646, 0.1663, 0.25], ["Ir", "4a", 0, 0, 0], ["Ir", "8e", 0.3285, 0, 0], ["Ga", "4c", 0, 0.8735, 0.25], ["Ga", "8f", 0, 0.3306, 0.0738], ["Ga", "8g", 0.1052, 0.5572, 0.25], ["Ga", "16h", 0.1683, 0.1657, 0.5821]], "relaxed_in": "r²SCAN", "starting_structure": "a guess, made by putting other elements into another crystal's structure, and relaxing or resizing it with learned potentials"}, "ground_state": {"method": "r²SCAN", "program": "our DFT code", "energy_above_hull_meV_per_atom": 0, "magnetic_order": "none"}, "notes_on_the_results": {"notes": ["Within 1.5 eV of the Fermi level the density of states, per eV and atom and averaged over about 0.1 eV, is highest (0.86) at +1.40 eV. Within 1.5 eV of the Fermi level it is lowest (0.075) at +0.75 eV."]}, "run_times": {"this_property": ["Our DFT code, r²SCAN single point with density of states (28 atoms, 144 k-points, 700-point k-mesh for the density of states): 2.8 min on 16 vCPUs (Intel Xeon)."]}}